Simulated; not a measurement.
{"formula": "Tl4MgCl6", "space_group": "R-3c", "property": "orbital make-up of the electronic states", "method": {"name": "r²SCAN+rVV10, with Löwdin's projections of the states", "program": "our DFT code", "known_error": "In our tests on 61 crystals, our DFT code and VASP agreed within 0.05 eV on a centre and 1 point on a share nine times in ten, but another choice of orbitals often changes a share by 10 to 60% of itself, and typically moves a centre by 0.1 eV, or by 0.3 for an early metal's d and 0.7 for a metal's p."}, "notes": ["Our DFT code projects the states on free atoms' orbitals, made orthogonal by Löwdin's method, and our own script averages over energy, so counts and shares are approximate.", "A shell's centre is the mean energy of the middle 80% of its filled states, over all its element's atoms, and its marks are the means around their 10% and 90% points. Its count includes its share of the bonds, so a formally empty shell has one too.", "Energies are from the valence-band top, and states are counted down to −17 eV. A shell may have gaps between its marks, so its centre is a mean and needn't be a level. Weight in a distant band can pull a mark far out, and the centre too.", "The shares of the highest filled and the lowest empty state are means over any states that are degenerate with them. Those within 0.3 eV can differ, since a flatter band nearby can outweigh that state.", "The rest of the states lies in shells that aren't named, such as most elements' outer s, or in no orbital, as between the atoms. Most metals' empty p shells aren't projected on, so their neighbours' counts and shares take in part of that weight.", "These states are calculated without spin–orbit coupling, which would split Tl 6p.", "The remaining notes are on the crystal's structure and ground state.", "Without spin–orbit coupling, the gap in r²SCAN+rVV10 of a halide of Tl or Pb is typically about 10% too narrow.", "With spin–orbit coupling a gap in r²SCAN+rVV10 is usually too narrow, so it needn't be nearer the real one than the gap without."], "structure": {"cell": {"a": 11.93, "c": 15.256}, "sites": [["Tl", "6a", 0, 0, 0.25], ["Tl", "18e", 0.3719, 0, 0.25], ["Mg", "6b", 0, 0, 0], ["Cl", "36f", 0.0254, 0.1842, 0.4044]], "relaxed_in": "r²SCAN+rVV10", "starting_structure": "a guess, made by putting other elements into another crystal's structure, and relaxing or resizing it with learned potentials"}, "values": {"filled_shells": {"Tl 6s": {"electrons_per_atom": 1.9, "centre_eV": -3.17, "lower_mark_eV": -4.7, "upper_mark_eV": -0.4}, "Tl 6p": {"electrons_per_atom": 0.7, "centre_eV": null, "lower_mark_eV": null, "upper_mark_eV": -1.5}, "Cl 3p": {"electrons_per_atom": 5.5, "centre_eV": -1.99, "lower_mark_eV": -3.8, "upper_mark_eV": -0.8}}, "shares_within_0.3_eV_of_the_valence_band_top_percent": {"Cl 3p": 65, "Tl 6s": 33, "Tl 6p": 1, "the rest": 1}, "shares_within_0.3_eV_of_the_conduction_band_bottom_percent": {"Tl 6p": 80, "Cl 3p": 8, "Tl 6s": 2, "the rest": 11}, "shares_of_the_highest_filled_state_percent": {"Cl 3p": 69, "Tl 6s": 29, "Tl 6p": 1, "the rest": 1}, "shares_of_the_lowest_empty_state_percent": {"Tl 6p": 80, "Cl 3p": 8, "Tl 6s": 1, "the rest": 11}}, "ground_state": {"method": "r²SCAN+rVV10", "program": "our DFT code", "energy_above_hull_meV_per_atom": 18, "magnetic_order": "none"}, "notes_on_the_results": {"notes": ["Part of Tl 6p lies far down, among the s bands, which pull its lower mark down to −14.4 eV, and can pull its centre too, which comes out at −4.91 eV, so neither is given as a value."]}, "run_times": {"this_property": ["Our DFT code, r²SCAN+rVV10 single point with density of states (22 atoms, 3×3×3 k-mesh, 7×7×7 k-mesh for the density of states): 35 s on 16 vCPUs (Intel Xeon)."]}}